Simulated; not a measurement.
{"title": "Mo dissolved in ordered TiTaN₂", "series": ["Guests in ordered TiTaN₂, between the sites", "Guests in ordered TiTaN₂, on the Ta site", "Guests in ordered TiTaN₂, on the Ti site", "Mo in conducting nitrides, between the sites", "Mo in conducting nitrides, on a metal's site"], "method": "Plane-wave PAW DFT in our DFT code, in a neutral periodic cell of the ideal crystal, of fixed size, at 0 K, with no zero-point energy or spin–orbit coupling. The learned potential PET-OMat-S 1.0 proposed starting structures, and gives none of the values. r²SCAN relaxed them with quicker settings: a 2×2×2 k-mesh, a smearing of 0.2 eV, coarser grids, larger cores for a host's late metals, and plane waves that fade out around 390 eV. r²SCAN's energies are single points at those structures, on a 6×6×6 mesh (interpolated from a coarser one) with that cutoff at 510 eV and a search for lower electronic and magnetic states, and are extrapolated from a smearing of 0.1 eV to none. PBEsol, RPBE and optB86b-vdW gave single points on the coarse mesh, with spin only where r²SCAN has moments and with those structures stretched to each one's own lattice, and take r²SCAN's correction for the mesh. Tantalum has 13 valence electrons.", "definitions": "A solution energy is that of putting one guest atom in the crystal, and is positive where that costs energy. The guest comes from body-centred cubic Mo. A removed host atom joins its own pure element (hexagonal close-packed Ti; body-centred cubic Ta; N₂ gas), so energies for different sites aren't for one equilibrium. A relaxation volume is by how much the defect would swell the crystal at a fixed shape (which the bulk modulus also assumes), from the cell's pressure. The strain energy is roughly what that swelling would take off the solution energy, and hasn't been taken off.", "known_errors": "These solution energies haven't been checked against measurements. In tests, a final mesh 1.6 times as dense moved 9 solution energies by 0.03 eV on average (0.9% of their size, and 0.06 eV at most). Cells of twice the size moved 15 solution energies by 0.05 eV on average (1.4% of their size, and 0.19 eV at most). VASP in our DFT code's place moved 9 solution energies by 0.01 eV on average (0.3% of their size, and 0.03 eV at most).", "host": {"name": "ordered TiTaN₂", "structure": "rock salt with its two metals in the γ-LiFeO₂ order, as a model of the random alloy", "space_group": "I4_1/amd (141)", "r²SCAN lattice constants, Å": [4.319, 4.319, 8.647], "r²SCAN bulk modulus, GPa": 322, "supercell": "128 sites, at least 12.22 Å from their images", "formation energy, eV per atom": {"r²SCAN": -1.5, "PBEsol": -1.53, "RPBE": -1.12, "optB86b-vdW": -1.53}, "r²SCAN mean Bader charges, e": {"Ti": 1.74, "Ta": 2.06, "N": -1.9}}, "sites": {"on the Ti site": {"solution energy, eV": {"against pure Ti": {"r²SCAN": 3.03, "PBEsol": 3.44, "RPBE": 3.08, "optB86b-vdW": 3.3}}, "agreement": "r²SCAN, PBEsol, RPBE and optB86b-vdW put it from 3.03 to 3.44 eV, a spread of 14% of r²SCAN's value.", "in r²SCAN": {"guest's nearest atoms' distances, Å": {"N": [2.18, 2.19, 2.19, 2.23, 2.24, 2.27], "Ta": [2.76, 2.78]}, "guest's Bader charge, e": 1.19, "guest's Bader volume, Å³": 11.9, "guest's moment, μB": 0.0, "relaxation volume, Å³": 3.1, "those distances in the perfect crystal, Å": {"N": [2.14, 2.14, 2.16, 2.16, 2.16, 2.16]}, "guest's distance from the site, Å": 0.22, "largest move of a host atom, Å": 0.2, "strain energy of the fixed cell, eV": 0.01, "atoms around the guest (x y z from it, Å)": "N -0.15 0.22 -2.17; N 2.17 0.27 0.02; N -0.14 -2.18 0.14; N -0.16 0.19 2.21; N -2.24 0.14 0.07; N -0.13 2.27 0.06; Ta 1.97 -1.93 0.08; Ta -0.13 -1.92 -2.01; Ti 1.99 0.14 -2.03; Ta 2.00 0.09 2.14; Ti -0.13 -1.99 2.22; Ta -2.27 -1.99 0.06; Ti -2.31 0.24 -2.09; Ta 2.04 2.43 0.13; Ta -0.14 2.35 -2.14; Ta -2.33 0.21 2.28; Ta -2.33 2.30 0.03; Ti -0.09 2.40 2.24"}}, "on the Ta site": {"solution energy, eV": {"against pure Ta": {"r²SCAN": 1.24, "PBEsol": 1.77, "RPBE": 1.43, "optB86b-vdW": 1.6}}, "agreement": "r²SCAN, PBEsol, RPBE and optB86b-vdW put it from 1.24 to 1.77 eV, a spread of 43% of r²SCAN's value.", "in r²SCAN": {"guest's nearest atoms' distances, Å": {"N": [2.18, 2.19, 2.21, 2.23, 2.23, 2.25], "Ti": [2.8], "Ta": [2.81]}, "guest's Bader charge, e": 1.23, "guest's Bader volume, Å³": 12.0, "guest's moment, μB": 0.0, "relaxation volume, Å³": 0.8, "those distances in the perfect crystal, Å": {"N": [2.16, 2.16, 2.16, 2.16, 2.19, 2.19]}, "guest's distance from the site, Å": 0.14, "largest move of a host atom, Å": 0.15, "strain energy of the fixed cell, eV": 0.0, "atoms around the guest (x y z from it, Å)": "N 0.08 -2.18 -0.11; N -2.18 0.17 -0.02; N 0.10 0.14 2.20; N 2.22 0.15 -0.04; N 0.07 2.23 -0.06; N 0.07 0.15 -2.24; Ti -2.01 -1.95 -0.07; Ta 0.05 -1.95 2.02; Ti -2.04 0.14 2.05; Ti 2.18 -1.98 -0.04; Ta -2.03 0.06 -2.16; Ti 0.06 -2.02 -2.19; Ti 2.25 0.13 2.04; Ta 0.04 2.24 2.07; Ta 2.19 0.07 -2.18; Ti -2.09 2.30 -0.10; Ti 0.07 2.36 -2.15; Ti 2.24 2.30 -0.08"}}, "added, as an interstitial": {"solution energy, eV": {"r²SCAN": 8.22, "PBEsol": 8.97, "RPBE": 8.14, "optB86b-vdW": 8.58}, "agreement": "r²SCAN, PBEsol, RPBE and optB86b-vdW put it from 8.14 to 8.97 eV, a spread of 10% of r²SCAN's value.", "in r²SCAN": {"form": "The guest lies off the sites, 1.01 Å from the nearest. Empty or shared site: Ti (1.0 Å from the guest). An atom of Ti (2.2 Å from the guest) lies off the sites, 1.95 Å from an atom of N.", "guest's nearest atoms' distances, Å": {"N": [2.01, 2.02, 2.05], "Ti": [2.21, 2.49], "Ta": [2.54, 2.54]}, "guest's Bader charge, e": 0.38, "guest's Bader volume, Å³": 12.8, "guest's moment, μB": 0.0, "relaxation volume, Å³": 24.7, "atoms around the guest (x y z from it, Å)": "N 0.57 -0.51 -1.86; N -1.89 -0.49 0.50; N 0.53 1.90 0.55; Ti 1.25 -1.28 1.29; Ti -1.70 -0.62 -1.70; Ta -1.71 1.75 0.67; Ta 0.69 1.76 -1.71; N -1.59 1.67 -1.62; Ta -1.41 -2.59 0.60; Ta 0.58 -2.61 -1.42; Ta -1.42 -0.58 2.61; Ti 2.64 -0.56 -1.39; Ti 0.56 1.46 2.61; Ta 2.64 1.45 0.57; N 0.70 -0.64 3.05; N 3.06 -0.68 0.70; N 0.71 -3.07 0.71", "strain energy of the fixed cell, eV": 0.48}}}, "run_times": ["r²SCAN relaxation of the perfect supercell, in our DFT code (128 atoms): 82 s on 16 vCPUs (AMD EPYC).", "r²SCAN single points at the full cutoff, on the fine mesh with a search for lower electronic states, and on the coarse mesh, in our DFT code, 7 runs (128 to 129 atoms): 482 to 972 s each on 32 vCPUs (AMD EPYC).", "single points in PBEsol, RPBE, optB86b-vdW, in our DFT code, 4 runs (128 to 129 atoms): 118 to 924 s each on 8 vCPUs (AMD EPYC, Intel Xeon).", "relaxations of a reference crystal or molecule in each functional, in our DFT code, 10 runs (1 to 8 atoms): 5 to 110 s each on 8 vCPUs (AMD EPYC).", "a search for single sites' forms with the learned potential PET-OMat-S 1.0, which only proposes structures, 2 runs (128 atoms): 125 to 191 s each on 4 vCPUs (AMD EPYC).", "r²SCAN relaxations of one site, in our DFT code, 2 runs (128 atoms): 586 to 749 s each on 8 vCPUs (Intel Xeon).", "a search for forms and paths with the learned potential PET-OMat-S 1.0, which only proposes structures (129 atoms): 728 s on 8 vCPUs (AMD EPYC).", "a stretch of the search for the lowest path, which is many r²SCAN relaxations and elastic bands, in our DFT code, 3 runs (129 atoms): 1,700 to 3,435 s each on 16 vCPUs (AMD EPYC).", "single points in HSE06, in our DFT code (129 atoms): 48 s on one H200."]}